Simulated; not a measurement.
{"formula": "Sr3Lu2O6", "space_group": "I4/mmm", "property": "surface energy and band edges", "of": {"face": "(0 0 1)", "termination": "O, with Sr at 0.40 Å beneath it as cut"}, "method": {"name": "r²SCAN on a slab", "program": "dft"}, "notes": ["The cut breaks 11.3 Sr–O (2.35 Å) bonds per nm², for the two new faces together.", "The slab is bare and stoichiometric. A learned potential (PET-OMat) chose its cut and starting positions, from which r²SCAN relaxed it.", "The remaining notes are on the crystal's structure and ground state.", "The gap in r²SCAN is typically 20 to 30% too narrow, by our tests."], "caution": "Some of these results are doubtful; see the notes after them.", "values": {"surface_energy_J_per_m2": null, "ionisation_energy_eV": null, "electron_affinity_eV": null}, "structure": {"cell": {"a": 4.215, "c": 20.238}, "sites": [["Sr", "2a", 0, 0, 0], ["Sr", "4e", 0, 0, 0.1819], ["Lu", "4e", 0, 0, 0.3996], ["O", "4e", 0, 0, 0.2982], ["O", "8g", 0, 0.5, 0.0806]], "relaxed_in": "r²SCAN", "starting_structure": "a guess, made by putting other elements into a structure that a learned potential had relaxed, and scaling its cell", "slab": {"atoms": 22, "thickness_A": 20.2, "surface_cell": {"a": 4.22, "b": 4.22, "gamma": 90.0}}}, "ground_state": {"method": "r²SCAN", "program": "dft", "energy_above_hull_meV_per_atom": 125, "magnetic_order": "none"}, "notes_on_the_results": {"notes": ["More than 3.5 Å below the face, neighbouring atoms move 0.5 Å against each other as the slab relaxes, so it may no longer be a piece of this crystal. So its figures are unreliable, and none is given as a value."], "on_the_method": {"known_error": "None applies, since it gives no value."}}, "run_times": {"this_property": ["The learned potential PET-OMat, first guess at the structure, which DFT may not use (11 atoms): 9 s on 4 vCPUs (AMD EPYC).", "The learned potential PET-OMat, screening and relaxations of candidate slabs, 3 runs (at most 128 atoms): from 60 s (1 face) to 12 min (13 faces) on 16 vCPUs (AMD EPYC), summing to 14 min.", "r²SCAN relaxation in a fixed cell, 5 runs (cell with vacuum): from 24 s (22 atoms, 16 k-points, 8 steps) to 69 s (55 atoms, 8 k-points, 10 steps) on 16 vCPUs (AMD EPYC), summing to 3.1 min.", "r²SCAN single point, 7 runs: from 10 s (11 atoms, 60 k-points) to 56 s (33 atoms, 10 k-points, cell with vacuum) on 4 vCPUs (AMD EPYC), summing to 3.2 min.", "r²SCAN single point, 3 runs (cell with vacuum): from 15 s (22 atoms, 25 k-points) to 31 s (55 atoms, 10 k-points) on 16 vCPUs (AMD EPYC), summing to 72 s.", "r²SCAN single point with band energies, 2 runs (55 atoms, 10 k-points, bands at 24 k-points, cell with vacuum): 54 to 59 s each on 16 vCPUs (AMD EPYC).", "r²SCAN single point with band energies, 2 runs (11 atoms, bands at 1 k-point): 6 s (25 k-points) and 7 s (49 k-points) on 4 vCPUs (AMD EPYC).", "HSE06 single point with band energies (11 atoms, 25 k-points, bands at 3 k-points): 6 s on 16 vCPUs (AMD EPYC).", "HSE06 single point, 2 runs (33 atoms, cell with vacuum): 39 s (3 k-points) and 64 s (9 k-points) on 16 vCPUs (AMD EPYC).", "Together these used 6.2 vCPU-hours.", "These runs were for 3 cuts of its faces together."]}}